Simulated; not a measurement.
{"property": "how strain changes a point defect's energies", "host": "monoclinic HfO2", "formula": "HfO2", "defect": "Ta on a site of Hf paired with an interstitial N", "symbol": "Ta_Hf–N_i", "method": "Plane-wave PAW DFT, in a supercell of 144 sites with one k-point away from Γ, Gaussian smearing of 0.01 eV and no symmetry, at 0 K and without vibrations, dispersion or spin–orbit coupling. Each charge starts from its own lowest site, structure and spin, which a search of many sites, rebonded shapes and random moves had found in r²SCAN and HSE06, without strain and with an older build. HSE06 relaxed the atoms to 0.005 eV/Å without strain, and to 0.01 at each strain of the series. DD-r²SCAN and r²SCAN each moved the atoms again, without strain. Each method has its own lattice and elastic constants, and its cutoff's middle is 510 eV in HSE06, 570 eV in DD-r²SCAN and 570 eV in r²SCAN. DD-r²SCAN is a dielectric-dependent global hybrid on r²SCAN, whose 22.0% of exact exchange is the inverse of r²SCAN's optical permittivity. Each relaxed cell was searched for lower electronic states, with an open shell's net spin held. A strained one starts from the unstrained structure and magnetic order, so another form may come lower under strain. Dipoles come from the stress less the perfect supercell's, averaged over the defect's own symmetry. Charged formation energies have Kumagai and Oba's correction, with r²SCAN's static permittivity and its slope in the strain. Their dipoles take the band edge's own slope, in place of the program's estimated offset.", "known_error": "Against measurements, and as a share of their mean size, HSE06 missed the volumes of 12 dopants in Si, Ge, GaAs and diamond by 20% on average, the pressure shifts of 16 levels in Si, Ge, GaAs and InP by 19%, and the traceless dipoles of 6 defects in Si and diamond by 26%, with every clear sign right. Most of those levels' shifts are largely the band's own. No other host was checked, and so no oxide or nitride.", "definitions": "Strain and stress are positive in tension. The conventional cell's a lies along x and its b in the plane of x and y, and tensors are listed as xx, yy, zz, yz, xz and xy. The elastic dipole is minus the formation energy's slope in the strain, with the atoms' chemical potentials fixed. The relaxation volume is that energy's slope in the pressure, where 1 Å³ is 6.24 meV/GPa. It's the crystal's change of volume at a fixed number of sites. An atom's listed neighbours are only its nearest, and may leave out bonds that are over about a tenth longer. A charged defect's values depend on where its electrons go, and have the Fermi level tied to the valence band's top unless they name the conduction band. Where a strain splits either edge, dipoles and slopes take its mean, while the series takes the highest valence state and the lowest conduction one. Under biaxial strain the crystal is a film on the named plane with a free face, and under uniaxial stress a bar along the named direction with free sides, both by linear elasticity. The values hold only for the printed form and its copies under the host's symmetry. Any form on an unlike site or along an unlike bond wasn't strained, though it can lie close in energy and have slopes of the other sign.", "notes": ["At the charge +3: In the search this pair lay above its separated parts at every Fermi level, so it isn't bound, and would last only while they can't move.", "At the charge +2: In the search this pair lay above its separated parts at every Fermi level, so it isn't bound, and would last only while they can't move.", "By the search it can also take the charge -4, -3, -2 and +4, at which it wasn't strained.", "All the methods share a supercell and k-point that needn't have the host's symmetry. Where an unpaired electron has nearly equal orbitals to choose from, that can pick one or turn the dipole."], "host_crystal": {"space_group": "P2_1/c", "a_b_c_Å": {"HSE06": [5.127, 5.174, 5.302], "DD-r²SCAN": [5.102, 5.164, 5.274], "r²SCAN": [5.113, 5.182, 5.295]}, "β_in_HSE06_degrees": 99.6, "volume_per_atom_Å3": {"HSE06": 11.56, "DD-r²SCAN": 11.42, "r²SCAN": 11.53}, "bulk_modulus_GPa": {"HSE06": 209, "DD-r²SCAN": 202, "r²SCAN": 195}, "elastic_constants_in_HSE06_GPa": {"C11": 358, "C12": 180, "C13": 107, "C15": 45, "C22": 421, "C23": 174, "C25": -9, "C33": 305, "C35": 2, "C44": 97, "C46": -11, "C55": 101, "C66": 141}, "band_gap_eV": {"HSE06": 5.72, "DD-r²SCAN": 6.59, "r²SCAN": 4.59}, "gap_under_pressure_meV_per_GPa": {"HSE06": 0.4, "DD-r²SCAN": 7.8, "r²SCAN": 5.4}, "dipole_to_add_per_unit_charge_for_the_conduction_band_in_HSE06_eV": [0.9, 1.7, -2.1, 0.0, -2.7, 0.0]}, "states": [{"charge": 3, "net_spin_μB": 1, "structure_in_HSE06": {"point_group_within_0.04_Å": "1", "in_words": "One Ta has 7 O at 1.96 to 2.26 Å and 1 N at 2.36 Å, and lies on a site of Hf, which in the perfect crystal has 7 neighbours at a mean 2.15 Å. One N lies between the sites, with 2 O at 1.33 to 1.35 Å and 1 Ta at 2.36 Å. The host's other largest moves are O by 0.44 Å, O by 0.40 Å and Hf by 0.32 Å. The largest moments, in μB, are 0.58 on N, 0.16 on O and 0.13 on O.", "nearest_atoms_Å": ["Ta 0.60 0.21 -0.98", "N -0.61 -0.19 1.00", "O -0.94 0.68 1.96", "O -1.25 -1.35 1.24", "O -0.42 1.80 -0.46", "O -0.97 -0.91 -1.34", "O -0.05 0.81 -2.85", "O 1.38 -1.29 0.29", "O 2.17 1.27 -1.93", "O 1.75 1.21 0.59", "O 1.72 -1.29 -2.23", "Hf -2.98 -0.20 2.10"]}, "Bader_charges_and_volumes_in_HSE06": "Ta +3.12 e and 8.7 Å³; N +0.22 e and 7.2 Å³; the perfect host's Hf +2.77 e and 9.8 Å³; the perfect host's O -1.39 e and 12.5 Å³", "elastic_dipole_eV": {"HSE06": [-1.6, 8.3, 5.1, 0.7, 2.9, -1.1], "DD-r²SCAN": [-3.1, 8.2, 2.0, 0.7, 3.3, -1.1], "r²SCAN": [-1.7, 8.6, 3.3, 0.8, 3.0, -1.1]}, "relaxation_volume_Å3": {"HSE06": 1.8, "DD-r²SCAN": -0.5, "r²SCAN": 0.7}, "relaxation_volume_with_the_Fermi_level_at_the_conduction_band_Å3": {"HSE06": 1.9, "DD-r²SCAN": 3.3, "r²SCAN": 3.3}, "slopes_of_the_formation_energy": {"meV_per_%_of_biaxial_strain": {"(0 0 1)": {"HSE06": -11, "DD-r²SCAN": -23, "r²SCAN": -28}}, "meV_per_%_of_strain_under_uniaxial_stress": {"[1 0 0]": {"HSE06": 68, "DD-r²SCAN": 82, "r²SCAN": 70}}}}, {"charge": 2, "net_spin_μB": 0, "structure_in_HSE06": {"point_group_within_0.1_Å": "1", "in_words": "One Ta has 7 O at 1.95 to 2.30 Å and 1 N at 2.40 Å, and lies 0.16 Å from a site of Hf, which in the perfect crystal has 7 neighbours at a mean 2.15 Å. One N lies between the sites, with 2 O at 1.43 to 1.47 Å and 1 Hf at 2.18 Å. The host's other largest moves are O by 0.36 Å and O by 0.32 Å.", "nearest_atoms_Å": ["Ta 0.78 0.19 -0.91", "N -0.77 -0.17 0.89", "O -1.00 -1.51 1.32", "O -0.59 0.63 2.10", "O -0.18 1.81 -0.41", "O -0.71 -0.99 -1.35", "O 1.58 -1.27 0.35", "O 0.17 0.81 -2.79", "Hf -2.60 -0.15 2.06", "O 2.39 1.25 -1.88", "O 1.98 1.20 0.64", "O 1.97 -1.31 -2.18"]}, "Bader_charges_and_volumes_in_HSE06": "Ta +3.10 e and 8.8 Å³; N -0.16 e and 8.2 Å³", "elastic_dipole_eV": {"HSE06": [-3.2, 3.7, -0.3, 1.0, 5.2, -2.9], "DD-r²SCAN": [-3.8, 3.4, -1.7, 1.1, 5.5, -3.1], "r²SCAN": [-2.4, 4.2, -0.5, 1.1, 5.0, -3.1]}, "relaxation_volume_Å3": {"HSE06": -1.5, "DD-r²SCAN": -2.9, "r²SCAN": -1.8}, "relaxation_volume_with_the_Fermi_level_at_the_conduction_band_Å3": {"HSE06": -1.4, "DD-r²SCAN": -0.4, "r²SCAN": 0.0}, "slopes_of_the_formation_energy": {"meV_per_%_of_biaxial_strain": {"(0 0 1)": {"HSE06": 11, "DD-r²SCAN": 4, "r²SCAN": -6}}, "meV_per_%_of_strain_under_uniaxial_stress": {"[1 0 0]": {"HSE06": 71, "DD-r²SCAN": 79, "r²SCAN": 66}}}}, {"charge": 0, "net_spin_μB": 0, "structure_in_HSE06": {"point_group_within_0.1_Å": "1", "in_words": "One Ta has 7 O at 1.98 to 2.29 Å and 1 N at 2.03 Å, and lies on a site of Hf, which in the perfect crystal has 7 neighbours at a mean 2.15 Å. One N has 1 O at 1.46 Å, 1 Ta at 2.03 Å and 2 Hf at 2.17 to 2.21 Å, and lies 0.21 Å from a site of O, which in the perfect crystal has 3 neighbours at a mean 2.08 Å. One O lies between the sites, with 1 N at 1.46 Å, 1 Ta at 2.01 Å and 1 Hf at 2.17 Å. The host's other largest moves are O by 0.45 Å.", "nearest_atoms_Å": ["Ta 0.78 -0.70 -0.68", "O -0.47 -0.23 0.82", "N -0.33 0.89 -0.10", "O -0.81 -1.83 -1.03", "O 1.45 -2.12 0.71", "O 0.10 -0.07 -2.56", "O 2.32 0.41 -1.59", "O 1.86 -2.18 -1.84", "Hf 0.31 1.47 1.94", "Hf -2.20 1.98 -0.25", "O 1.98 0.37 0.96", "O -1.02 0.28 3.02"]}, "Bader_charges_and_volumes_in_HSE06": "Ta +3.02 e and 8.7 Å³; N -0.94 e and 10.9 Å³; O -0.86 e and 9.6 Å³", "elastic_dipole_eV": {"HSE06": [1.9, -1.6, 8.0, 1.2, 0.2, -2.8], "DD-r²SCAN": [2.6, -1.9, 9.8, 1.4, 0.1, -2.9], "r²SCAN": [3.0, -1.3, 9.7, 1.4, 0.0, -2.8]}, "relaxation_volume_Å3": {"HSE06": 3.3, "DD-r²SCAN": 4.9, "r²SCAN": 5.1}, "slopes_of_the_formation_energy": {"meV_per_%_of_biaxial_strain": {"(0 0 1)": {"HSE06": 71, "DD-r²SCAN": 86, "r²SCAN": 76}}, "meV_per_%_of_strain_under_uniaxial_stress": {"[1 0 0]": {"HSE06": -14, "DD-r²SCAN": -27, "r²SCAN": -27}}}}], "levels": [{"transition": "(+3/+2)", "above_the_valence_band_eV": {"HSE06": 1.82, "DD-r²SCAN": 2.26, "r²SCAN": 0.98}, "growth_of_its_distance_from_the_valence_band_meV_per_GPa": {"HSE06": -20, "DD-r²SCAN": -15, "r²SCAN": -15}, "growth_of_its_distance_from_the_conduction_band_meV_per_GPa": {"HSE06": 20, "DD-r²SCAN": 23, "r²SCAN": 21}}, {"transition": "(+2/0)", "above_the_valence_band_eV": {"HSE06": 2.18, "DD-r²SCAN": 2.6, "r²SCAN": 1.41}, "growth_of_its_distance_from_the_valence_band_meV_per_GPa": {"HSE06": 15, "DD-r²SCAN": 24, "r²SCAN": 21}, "growth_of_its_distance_from_the_conduction_band_meV_per_GPa": {"HSE06": -15, "DD-r²SCAN": -17, "r²SCAN": -16}}], "agreement_of_the_methods": "Each of the defect's volumes and slopes has 3 methods. Of the 15 that aren't close to zero, they differ on the sign of 2 (the volume of the charge +3 and the biaxial slope for the charge +2 on (0 0 1)), and their range is a median 39% of the largest size. They agree on the order of the charges' volumes.", "series_in_HSE06": {"hydrostatic_pressure": {"volume_change_%": [-1.5, 0.0, 1.5], "pressure_GPa": [3.05, 0.0, -3.16], "band_gap_eV": [5.732, 5.718, 5.723], "charge_+3": {"change_in_formation_energy_meV": [14, 0, -60], "the_same_at_the_conduction_band_meV": [56, 0, -46], "mean_distance_from_Ta_to_its_6_nearest_O_Å": [2.062, 2.066, 2.07], "mean_distance_from_N_to_its_2_nearest_O_Å": [1.34, 1.341, 1.343]}, "charge_+2": {"change_in_formation_energy_meV": [-36, 0, 14], "the_same_at_the_conduction_band_meV": [-9, 0, 23], "mean_distance_from_Ta_to_its_5_nearest_O_Å": [2.042, 2.045, 2.047], "mean_distance_from_N_to_its_2_nearest_O_Å": [1.446, 1.449, 1.451]}, "charge_0": {"change_in_formation_energy_meV": [78, 0, -55], "mean_distance_from_Ta_to_its_6_nearest_O_Å": [2.068, 2.076, 2.083], "mean_distance_from_N_to_its_1_nearest_O_Å": [1.46, 1.458, 1.457]}, "(+3/+2)_above_the_valence_band_eV": [1.768, 1.819, 1.893], "(+2/0)_above_the_valence_band_eV": [2.239, 2.147]}, "biaxial_strain_on_(0 0 1)": {"strain_%": [-2.0, -1.0, 0.0, 1.0, 2.0], "stress_GPa": [-8.91, -4.41, 0.0, 4.24, 8.28], "volume_change_per_unit_strain": 1.08, "band_gap_eV": [5.882, 5.782, 5.718, 5.67, 5.63], "rise_of_the_valence_top_beyond_its_mean_slope_meV": [-37, -8, 0, -7, -28], "charge_+3": {"change_in_formation_energy_meV": [-66, -9, 0, -28, -90], "the_same_at_the_conduction_band_meV": [425, 182, 0, -173, -355], "mean_distance_from_Ta_to_its_6_nearest_O_Å": [2.055, 2.061, 2.066, 2.071, 2.076], "mean_distance_from_N_to_its_2_nearest_O_Å": [1.339, 1.34, 1.341, 1.342, 1.343]}, "charge_+2": {"change_in_formation_energy_meV": [-64, -22, 0, 4, -9], "the_same_at_the_conduction_band_meV": [263, 106, 0, -93, -186], "mean_distance_from_Ta_to_its_5_nearest_O_Å": [2.029, 2.037, 2.045, 2.052, 2.058], "mean_distance_from_N_to_its_2_nearest_O_Å": [1.443, 1.446, 1.449, 1.451, 1.452]}, "charge_0": {"change_in_formation_energy_meV": [-131, -69, 0, 72, 144], "mean_distance_from_Ta_to_its_6_nearest_O_Å": [2.066, 2.071, 2.076, 2.08, 2.085], "mean_distance_from_N_to_its_1_nearest_O_Å": [1.453, 1.456, 1.458, 1.46, 1.462]}, "(+3/+2)_above_the_valence_band_eV": [1.821, 1.807, 1.819, 1.851, 1.9]}, "uniaxial_stress_along_[1 0 0]": {"strain_%": [-1.0, 0.0, 1.0], "stress_GPa": [-2.48, 0.0, 2.59], "volume_change_per_unit_strain": 0.49, "band_gap_eV": [5.737, 5.718, 5.7], "charge_+3": {"change_in_formation_energy_meV": [-68, 0, 61], "the_same_at_the_conduction_band_meV": [-12, 0, 6], "mean_distance_from_Ta_to_its_6_nearest_O_Å": [2.066, 2.066, 2.067], "mean_distance_from_N_to_its_2_nearest_O_Å": [1.341, 1.341, 1.342]}, "charge_+2": {"change_in_formation_energy_meV": [-68, 0, 68], "the_same_at_the_conduction_band_meV": [-31, 0, 31], "mean_distance_from_Ta_to_its_5_nearest_O_Å": [2.044, 2.045, 2.046], "mean_distance_from_N_to_its_2_nearest_O_Å": [1.447, 1.449, 1.45]}, "charge_0": {"change_in_formation_energy_meV": [18, 0, -10], "mean_distance_from_Ta_to_its_6_nearest_O_Å": [2.073, 2.076, 2.078], "mean_distance_from_N_to_its_1_nearest_O_Å": [1.459, 1.458, 1.457]}, "(+3/+2)_above_the_valence_band_eV": [1.819, 1.819, 1.826]}}, "run_times": ["HSE06 relaxation and search for lower states of the perfect supercell, in the DFT code (144 atoms): 42 s on one H200.", "HSE06 relaxation and search for lower states, in the DFT code, 3 runs (145 atoms): 39 to 47 s each on one H100.", "HSE06 relaxations and searches for lower states under strain of the perfect supercell, in the DFT code, 2 runs (144 atoms): 76 to 92 s each on one H200.", "HSE06 relaxations and searches for lower states under strain of the perfect supercell, in the DFT code (144 atoms): 138 s on one H100.", "HSE06 relaxations and searches for lower states under strain, in the DFT code, 3 runs (145 atoms): 261 to 338 s each on one H100.", "DD-r²SCAN relaxation and search for lower states of the perfect supercell, in the DFT code (144 atoms): 56 s on one H200.", "DD-r²SCAN relaxation and search for lower states, in the DFT code, 3 runs (145 atoms): 55 to 65 s each on one H100.", "r²SCAN relaxation and search for lower states of the perfect supercell, in the DFT code (144 atoms): 178 s on 16 vCPUs (AMD EPYC).", "r²SCAN relaxation and search for lower states, in the DFT code, 3 runs (145 atoms): 283 to 330 s each on 16 vCPUs (AMD EPYC 9755, Intel Xeon 6975P-C)."]}